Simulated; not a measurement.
{"material": "P6₃/mmc GaSe(0001) on R-3c IrF₃(0001)", "family": "junctions of semiconductors and insulators", "design": {"substrate": "IrF3", "film": "GaSe P6_3/mmc", "fit": 1}, "method": "One abrupt interface between two stoichiometric slabs in vacuum, at 0 K, with the film strained to the substrate. Indices are on the axes of each space group's standard setting. Each crystal was relaxed beforehand in r²SCAN+rVV10 in VASP. The learned potential PET-MAD ranked its faces and endings, and with D3 chose the arrangement, and but for magnetic metals and some other magnets set the film's thinning and inner displacements and each slab's far face, which DFT holds as they are. r²SCAN+rVV10 in our DFT code (PAW, 480 eV, dipole correction) relaxed up to 6 Å on each side of the interface, and the same atoms of each slab alone, for up to three pairs of endings. The values are those of the pair with the highest work of separation less the cost of its two cuts, which is the potential's less what the bare slabs gain in DFT. Band edges are those of the unstrained bulk crystals in HSE06, plus any spin–orbit shift from r²SCAN in VASP, lined up by the atoms' potentials in each slab's middle, and followed to the interface along any field there.", "check_against_measurements": {"summary": "The valence offsets were compared with published measurements on 103 pairs, whatever face was measured, and the conduction offsets on 40, many of them derived from measured gaps. They were 0.91 and 0.93 eV off (root mean square). Half of the valence offsets were within 0.38 eV, but 19 missed by over 1 eV, and the worst by 3.9 eV. Sorted afterwards, those with a face that is said to be made neutral by a partly filled plane, or with a warning of a field, did no better than predicting no change, and those with a gap of over 6 eV were about 1.2 eV off. The work and the dipole are unchecked. About a fifth of the library was added after this comparison: most of its magnets, ordered alloys and semimetals, every crystal of over 24 atoms, and those with Pr, Nd or a noble gas.", "properties": {"valence offset": {"bar": "missed, with a mean error in a change of 0.92 eV, against a bar of 0.35 and 1.76 for predicting no change", "least_change_taken_as_resolved": "0.95 eV"}, "conduction offset": {"bar": "missed, with a mean error in a change of 0.70 eV, against a bar of 0.35 and 1.42 for predicting no change", "least_change_taken_as_resolved": "0.95 eV"}}}, "known_limit": "Our DFT code often warns that a k-mesh, which is shifted off Γ, lacks the crystal's symmetry. For 107 bulk crystals with that warning, the HSE06 gaps were within 0.1 eV of VASP's. Its effect on the slabs is untested.", "warnings": ["Nothing tests how far the two crystals would react in time, or whether this interface could be grown. Other faces, endings or oxygen contents can give very different values."], "caution": "Some of these results are doubtful; see the notes after them.", "substrate": {"formula": "IrF3", "space_group": "R-3c", "lattice_lengths_A": [4.888, 4.888, 13.604], "face": "(0001)", "cells_in_the_ending": 2, "outer_planes_before_relaxing": "F, Ir at 1.1 Å, F₅ at 2.3 Å", "on_the_relaxed_bare_face": "each element's outermost atom lies at a depth of 0.0 Å for F and 0.2 Å for Ir", "hse06_gap_eV": 3.23, "r2scan_rvv10_gap_without_spin_orbit_coupling_eV": 1.74, "spin_orbit_coupling_included": true, "bare_ionisation_energy_eV": 7.84, "bare_electron_affinity_eV": 4.61}, "film": {"formula": "GaSe", "space_group": "P6_3/mmc", "lattice_lengths_A": [3.757, 3.757, 16.024], "face": "(0001)", "cells_in_the_ending": 1, "outer_planes_before_relaxing": "Se, Ga at 1.2 Å", "on_the_relaxed_bare_face": "each element's outermost atom lies at a depth of 0.0 Å for Se and 1.2 Å for Ga", "note": "The lattice lengths are the unstrained crystal's, and the bare levels the strained film's.", "hse06_gap_eV": 1.79, "r2scan_rvv10_gap_without_spin_orbit_coupling_eV": 1.41, "spin_orbit_coupling_included": true, "bare_ionisation_energy_eV": 5.4, "bare_electron_affinity_eV": 3.6}, "fit": "7 cells of GaSe(0001) on 4 of IrF₃(0001), with [5-4-10] along [2-1-10], in 82.8 Å² and 212 atoms; the film is strained by −1.7% and −1.7% in the plane and +1.1% along its normal", "values": {"valence_offset_eV": 0.02, "conduction_offset_eV": -1.42, "work_of_separation_J_per_m2": 0.58, "shortest_distance_across_A": 2.41, "interface_dipole_eV": -2.43, "alignment": "between types I and II, as the two valence edges are nearly level"}, "standard_errors": {"work_of_separation_J_per_m2": 0.01, "valence_offset_eV": 0.13, "conduction_offset_eV": 0.13, "interface_dipole_eV": 0.08, "shortest_distance_across_A": 0.02}, "definitions": {"valence_offset_eV": "The film's valence edge less the substrate's.", "conduction_offset_eV": "The film's conduction edge less the substrate's.", "work_of_separation_J_per_m2": "The energy to part the interface into two relaxed slabs, with the film still strained.", "shortest_distance_across_A": "The shortest distance between an atom of the substrate and one of the film.", "interface_dipole_eV": "How far joining raises the film's levels against the substrate's, from where a common vacuum level puts them.", "standard_errors": "Rough allowances for tied endings, a field in a slab, charge in r²SCAN's bands or a semimetal's gap on the k-mesh. They aren't statistical, and leave out the method's own error."}, "search": ["the learned potential PET-MAD, with D3's dispersion, relaxed 64 placings of 2 pairs of endings, and has a work of separation of 0.46 J/m² for this one", "IrF₃(0001) is made neutral by a partly filled outer plane, and ends, before relaxing and in 2 cells of its face, in F, Ir at 1.1 Å, F₅ at 2.3 Å", "GaSe ends, before relaxing and in one cell of its face, in Se, Ga at 1.2 Å"], "other_endings": ["in the same DFT with IrF₃ ending in Ir, F₆ at 1.1 Å, Ir₂ at 2.3 Å, which ranks 0.03 J/m² behind: valence offset +0.27 eV, conduction offset −1.16 eV, dipole −2.27 eV and work of separation 0.59 J/m², with a bare ionisation energy of 7.94 eV for IrF₃ and Se–Ir nearest across (its joined cell's furthest atom, of Ir, moved 0.74 Å; less sure, for next to no gap in the joined cell, states deep in a bare slab's gap and a rearranged bare slab)", "another pair of endings ties with the first, in this ranking or in the potential's alone, so its values could have come first"], "bonding": "shortest distance across 2.41 Å (Se–Ir, the film's atom first); contacts within 1.17 times their covalent radii and 0.7 Å of both atoms' shortest: Se–Ir 3.6 per nm² at 2.41–2.50 Å", "structure": {"cell_A": [[4.888, 8.467, 0.0], [-9.776, 0.0, 0.0], [0.0, 0.0, 53.76]], "symbols": "F Ir F F F F F Ir Ir F F F F F F Ir Ir F F F F F F Ir Ir F F F F F F Ir Ir F F F F F F Ir Ir F F F F F F Ir Ir F F F F F F Ir Ir F F F F F Ir F F Ir F F F F F Ir Ir F F F F F F Ir Ir F F F F F F Ir Ir F F F F F F Ir Ir F F F F F F Ir Ir F F F F F F Ir Ir F F F F F F Ir Ir F F F F F Ir F Se Ga Ga Se Se Ga Ga Se Se Ga Ga Se Se Ga Ga Se Se Ga Ga Se Se Ga Ga Se Se Ga Ga Se Se Ga Ga Se Se Ga Ga Se Se Ga Ga Se Se Ga Ga Se Se Ga Ga Se Se Ga Ga Se Se Ga Ga Se Se Ga Ga Se Se Ga Ga Se Se Ga Ga Se Se Ga Ga Se Se Ga Ga Se Se Ga Ga Se Se Ga Ga Se", "substrate_atoms": 128, "positions_from_the_learned_potential_A": [[-3.9, 0.24, 6.76], [0.12, 2.09, 7.01], [-0.72, 3.9, 7.2], [-1.53, 0.98, 7.12], [-3.05, 3.01, 6.89], [-3.1, 5.57, 7.2], [-0.99, 6.98, 7.39], [-2.37, 4.22, 8.31], [4.64, 8.42, 8.31], [-1.68, 8.32, 9.68], [-1.6, 2.74, 9.51], [-4.15, 1.34, 9.62], [-4.05, 4.27, 9.43], [-4.11, 7.12, 9.45], [-1.68, 5.6, 9.59], [-2.46, 1.39, 10.71], [0.01, 5.65, 10.66], [-3.23, 2.87, 11.84], [-3.31, 0.0, 11.84], [-0.79, 1.37, 11.84], [-0.79, 7.1, 11.84], [-0.87, 4.23, 11.84], [-3.23, 5.6, 11.84], [-0.0, 2.82, 12.97], [-2.44, 7.06, 12.97], [-4.1, 7.01, 14.11], [-4.02, 1.41, 14.11], [-1.65, 0.04, 14.11], [-1.65, 2.78, 14.11], [-1.58, 5.64, 14.11], [-4.1, 4.28, 14.11], [-0.0, 0.0, 15.24], [-2.44, 4.23, 15.24], [-0.79, 1.45, 16.37], [-0.87, 7.06, 16.37], [-3.23, 8.42, 16.37], [-3.23, 5.69, 16.37], [-3.31, 2.82, 16.37], [-0.79, 4.19, 16.37], [-2.44, 1.41, 17.51], [-0.0, 5.64, 17.51], [-1.67, 5.63, 18.63], [3.25, 8.45, 18.68], [-4.11, 7.07, 18.69], [-4.05, 1.33, 18.71], [-4.02, 4.23, 18.64], [-1.62, 2.86, 18.64], [-2.45, 7.04, 19.82], [0.05, 2.87, 19.76], [1.57, 8.42, 21.15], [-3.28, 5.61, 20.99], [-0.79, 7.09, 20.95], [-0.71, 4.44, 20.77], [-0.85, 1.46, 20.88], [-3.18, 2.83, 20.93], [-0.1, 8.42, 22.28], [-2.2, 4.33, 22.07], [-4.19, 7.34, 23.45], [-1.49, 5.71, 23.17], [-6.6, 0.12, 23.58], [-0.96, 3.24, 23.27], [-4.32, 1.18, 23.71], [-2.57, 2.11, 23.59], [-3.53, 3.91, 23.56], [-8.79, 0.24, 6.76], [-4.76, 2.09, 7.01], [-5.61, 3.9, 7.2], [-6.42, 0.98, 7.12], [-7.94, 3.01, 6.89], [1.79, 5.57, 7.2], [3.89, 6.98, 7.39], [-7.26, 4.22, 8.31], [-0.25, 8.42, 8.31], [3.21, 8.32, 9.68], [-6.49, 2.74, 9.51], [0.73, 1.34, 9.62], [0.84, 4.27, 9.43], [0.78, 7.12, 9.45], [3.21, 5.6, 9.59], [-7.35, 1.39, 10.71], [-4.88, 5.65, 10.66], [1.65, 2.87, 11.84], [-8.2, 0.0, 11.84], [-5.68, 1.37, 11.84], [4.1, 7.1, 11.84], [-5.75, 4.23, 11.84], [1.65, 5.6, 11.84], [-4.89, 2.82, 12.97], [2.44, 7.06, 12.97], [0.79, 7.01, 14.11], [-8.91, 1.41, 14.11], [-6.54, 0.04, 14.11], [-6.54, 2.78, 14.11], [-6.47, 5.64, 14.11], [0.79, 4.28, 14.11], [-4.89, 0.0, 15.24], [2.44, 4.23, 15.24], [-5.68, 1.45, 16.37], [4.02, 7.06, 16.37], [1.65, 8.42, 16.37], [1.65, 5.69, 16.37], [1.58, 2.82, 16.37], [-5.68, 4.19, 16.37], [-7.33, 1.41, 17.51], [-4.89, 5.64, 17.51], [3.21, 5.69, 18.64], [-1.61, 8.46, 18.66], [0.78, 7.08, 18.68], [-8.96, 1.37, 18.68], [0.91, 4.27, 18.64], [-6.5, 2.84, 18.64], [2.4, 7.07, 19.89], [-4.85, 2.81, 19.79], [-3.26, 8.44, 21.0], [1.64, 5.73, 21.18], [3.99, 7.03, 21.11], [-5.68, 4.4, 20.72], [-5.7, 1.36, 20.92], [-8.05, 2.93, 20.87], [-0.02, 0.06, 22.12], [-7.09, 4.27, 22.11], [0.66, 7.12, 23.47], [-6.12, 5.39, 23.32], [-1.57, 0.35, 23.39], [-6.07, 2.8, 22.91], [0.91, 1.58, 22.91], [-7.37, 1.96, 24.2], [1.61, 3.86, 23.81], [-6.04, 3.22, 47.0], [-3.94, 3.62, 45.81], [-3.95, 3.62, 43.38], [-6.04, 3.21, 42.19], [-3.95, 3.62, 38.89], [-6.05, 3.21, 37.71], [-6.04, 3.21, 35.28], [-3.95, 3.61, 34.09], [-6.03, 3.21, 30.79], [-3.95, 3.61, 29.59], [-3.89, 3.68, 27.1], [-6.08, 3.08, 26.02], [-2.55, 2.01, 47.0], [-0.45, 2.41, 45.81], [-0.46, 2.41, 43.38], [-2.55, 2.01, 42.19], [-0.46, 2.41, 38.89], [-2.55, 2.01, 37.71], [-2.55, 2.0, 35.28], [-0.45, 2.4, 34.09], [-2.54, 2.0, 30.79], [-0.45, 2.4, 29.62], [-0.37, 2.5, 27.19], [-2.49, 1.94, 26.02], [-0.45, 8.06, 47.0], [1.64, 8.46, 45.81], [1.64, 8.46, 43.38], [-0.46, 8.05, 42.19], [1.64, 8.46, 38.89], [-0.46, 8.05, 37.71], [-0.46, 8.05, 35.28], [1.64, 8.45, 34.09], [-0.45, 8.05, 30.79], [1.66, 8.44, 29.61], [1.68, 8.31, 27.18], [-0.44, 8.0, 26.09], [-8.83, 0.8, 47.0], [-6.74, 1.2, 45.81], [-6.74, 1.2, 43.38], [-8.84, 0.8, 42.19], [-6.74, 1.2, 38.89], [-8.84, 0.8, 37.71], [-8.84, 0.79, 35.28], [-6.74, 1.19, 34.09], [-8.83, 0.79, 30.79], [-6.73, 1.19, 29.67], [-6.66, 1.1, 27.31], [-8.73, 0.9, 25.99], [3.04, 6.85, 47.0], [-4.64, 7.25, 45.81], [-4.65, 7.25, 43.38], [3.04, 6.84, 42.19], [-4.65, 7.25, 38.89], [3.03, 6.84, 37.71], [3.04, 6.84, 35.28], [-4.64, 7.24, 34.09], [3.05, 6.84, 30.79], [-4.64, 7.25, 29.56], [-4.69, 7.17, 27.06], [3.03, 6.81, 25.84], [0.25, 4.43, 47.0], [2.34, 4.83, 45.81], [2.34, 4.83, 43.38], [0.24, 4.42, 42.19], [2.33, 4.83, 38.89], [0.24, 4.42, 37.71], [0.24, 4.42, 35.28], [2.34, 4.82, 34.09], [0.25, 4.42, 30.79], [2.35, 4.82, 29.57], [2.31, 4.86, 27.11], [0.18, 4.5, 26.01], [-3.25, 5.64, 47.0], [-1.15, 6.04, 45.81], [-1.15, 6.04, 43.38], [-3.25, 5.63, 42.19], [-1.16, 6.04, 38.89], [-3.25, 5.63, 37.71], [-3.25, 5.63, 35.28], [-1.15, 6.03, 34.09], [-3.24, 5.63, 30.79], [-1.16, 6.03, 29.62], [-1.22, 6.03, 27.21], [-3.23, 5.65, 25.88]], "relaxed_positions_A": [[-3.9, 0.24, 6.76], [0.12, 2.09, 7.01], [-0.72, 3.9, 7.2], [-1.53, 0.98, 7.12], [-3.05, 3.01, 6.89], [-3.1, 5.57, 7.2], [-0.99, 6.98, 7.39], [-2.37, 4.22, 8.31], [4.64, 8.42, 8.31], [-1.68, 8.32, 9.68], [-1.6, 2.74, 9.51], [-4.15, 1.34, 9.62], [-4.05, 4.27, 9.43], [-4.11, 7.12, 9.45], [-1.68, 5.6, 9.59], [-2.46, 1.39, 10.71], [0.01, 5.65, 10.66], [-3.23, 2.87, 11.84], [-3.31, 0.0, 11.84], [-0.79, 1.37, 11.84], [-0.79, 7.1, 11.84], [-0.87, 4.23, 11.84], [-3.23, 5.6, 11.84], [0.0, 2.82, 12.97], [-2.44, 7.06, 12.97], [-4.1, 7.01, 14.11], [-4.02, 1.41, 14.11], [-1.65, 0.04, 14.11], [-1.65, 2.78, 14.11], [-1.58, 5.64, 14.11], [-4.1, 4.28, 14.11], [0.0, 0.0, 15.24], [-2.44, 4.23, 15.24], [-0.79, 1.45, 16.37], [-0.87, 7.06, 16.37], [-3.23, 8.42, 16.37], [-3.23, 5.69, 16.37], [-3.31, 2.82, 16.37], [-0.79, 4.19, 16.37], [-2.44, 1.41, 17.51], [0.0, 5.64, 17.51], [-1.67, 5.62, 18.61], [3.26, 8.44, 18.65], [-4.12, 7.07, 18.68], [-4.06, 1.32, 18.7], [-4.0, 4.23, 18.62], [-1.64, 2.87, 18.63], [-2.45, 7.04, 19.8], [0.05, 2.88, 19.73], [1.59, 8.44, 21.11], [-3.28, 5.58, 20.96], [-0.77, 7.1, 20.91], [-0.7, 4.44, 20.74], [-0.86, 1.44, 20.8], [-3.17, 2.82, 20.88], [-0.08, 8.46, 22.23], [-2.2, 4.3, 22.02], [-4.16, 7.39, 23.42], [-1.47, 5.68, 23.11], [-6.59, 0.14, 23.5], [-0.94, 3.23, 23.21], [-4.3, 1.19, 23.68], [-2.55, 2.13, 23.6], [-3.56, 3.89, 23.5], [-8.79, 0.24, 6.76], [-4.76, 2.09, 7.01], [-5.61, 3.9, 7.2], [-6.42, 0.98, 7.12], [-7.94, 3.01, 6.89], [1.79, 5.57, 7.2], [3.89, 6.98, 7.39], [-7.26, 4.22, 8.31], [-0.25, 8.42, 8.31], [3.21, 8.32, 9.68], [-6.49, 2.74, 9.51], [0.73, 1.34, 9.62], [0.84, 4.27, 9.43], [0.78, 7.12, 9.45], [3.21, 5.6, 9.59], [-7.35, 1.39, 10.71], [-4.88, 5.65, 10.66], [1.65, 2.87, 11.84], [-8.2, 0.0, 11.84], [-5.68, 1.37, 11.84], [4.1, 7.1, 11.84], [-5.75, 4.23, 11.84], [1.65, 5.6, 11.84], [-4.89, 2.82, 12.97], [2.44, 7.06, 12.97], [0.79, 7.01, 14.11], [-8.91, 1.41, 14.11], [-6.54, 0.04, 14.11], [-6.54, 2.78, 14.11], [-6.47, 5.64, 14.11], [0.79, 4.28, 14.11], [-4.89, 0.0, 15.24], [2.44, 4.23, 15.24], [-5.68, 1.45, 16.37], [4.02, 7.06, 16.37], [1.65, 8.42, 16.37], [1.65, 5.69, 16.37], [1.58, 2.82, 16.37], [-5.68, 4.19, 16.37], [-7.33, 1.41, 17.51], [-4.89, 5.64, 17.51], [3.2, 5.69, 18.61], [-1.61, 8.44, 18.64], [0.79, 7.09, 18.66], [-8.97, 1.36, 18.66], [0.93, 4.27, 18.62], [-6.49, 2.86, 18.6], [2.41, 7.07, 19.87], [-4.86, 2.82, 19.75], [-3.25, 8.45, 20.95], [1.63, 5.72, 21.13], [3.98, 7.05, 21.1], [-5.68, 4.43, 20.64], [-5.71, 1.35, 20.84], [-8.01, 2.94, 20.76], [-0.01, 0.09, 22.07], [-7.07, 4.27, 22.04], [0.69, 7.14, 23.42], [-6.08, 5.38, 23.27], [-1.55, 0.37, 23.37], [-6.04, 2.8, 22.84], [0.96, 1.62, 22.77], [-7.35, 1.95, 24.1], [1.65, 3.84, 23.78], [-6.05, 3.17, 46.91], [-3.95, 3.57, 45.72], [-3.96, 3.57, 43.29], [-6.05, 3.17, 42.1], [-3.96, 3.57, 38.8], [-6.05, 3.17, 37.62], [-6.05, 3.16, 35.19], [-3.96, 3.56, 34.0], [-6.04, 3.16, 30.7], [-3.95, 3.56, 29.5], [-3.9, 3.64, 27.02], [-6.08, 3.04, 25.95], [-2.56, 1.96, 46.91], [-0.46, 2.36, 45.72], [-0.46, 2.36, 43.29], [-2.56, 1.96, 42.1], [-0.47, 2.36, 38.8], [-2.56, 1.96, 37.62], [-2.56, 1.95, 35.19], [-0.46, 2.35, 34.0], [-2.55, 1.95, 30.7], [-0.45, 2.35, 29.52], [-0.35, 2.44, 27.09], [-2.5, 1.9, 25.99], [-0.46, 8.01, 46.91], [1.63, 8.41, 45.72], [1.63, 8.41, 43.29], [-0.46, 8.01, 42.1], [1.63, 8.41, 38.8], [-0.47, 8.0, 37.62], [-0.46, 8.0, 35.19], [1.63, 8.4, 34.0], [-0.45, 8.0, 30.7], [1.65, 8.39, 29.51], [1.65, 8.24, 27.08], [-0.46, 7.95, 25.98], [-8.84, 0.75, 46.91], [-6.75, 1.15, 45.72], [-6.75, 1.15, 43.29], [-8.84, 0.75, 42.1], [-6.75, 1.15, 38.8], [-8.85, 0.75, 37.62], [-8.84, 0.74, 35.19], [-6.75, 1.14, 34.0], [-8.83, 0.74, 30.7], [-6.74, 1.14, 29.58], [-6.68, 1.05, 27.22], [-8.73, 0.86, 25.88], [3.03, 6.8, 46.91], [-4.65, 7.2, 45.72], [-4.65, 7.2, 43.29], [3.03, 6.8, 42.1], [-4.66, 7.2, 38.8], [3.02, 6.8, 37.62], [3.03, 6.79, 35.19], [-4.65, 7.19, 34.0], [3.04, 6.79, 30.7], [-4.65, 7.21, 29.46], [-4.7, 7.13, 26.96], [3.02, 6.77, 25.73], [0.24, 4.38, 46.91], [2.33, 4.78, 45.72], [2.33, 4.78, 43.29], [0.23, 4.38, 42.1], [2.33, 4.78, 38.8], [0.23, 4.38, 37.62], [0.23, 4.37, 35.19], [2.33, 4.77, 34.0], [0.24, 4.37, 30.7], [2.34, 4.78, 29.47], [2.3, 4.81, 27.01], [0.16, 4.45, 25.91], [-3.25, 5.59, 46.91], [-1.16, 5.99, 45.72], [-1.16, 5.99, 43.29], [-3.26, 5.59, 42.1], [-1.17, 5.99, 38.8], [-3.26, 5.59, 37.62], [-3.26, 5.58, 35.19], [-1.16, 5.98, 34.0], [-3.25, 5.58, 30.7], [-1.16, 5.98, 29.53], [-1.23, 5.99, 27.14], [-3.24, 5.61, 25.8]], "largest_force_eV_per_A": 0.128}, "notes_on_the_results": {"warnings": ["Alone, the slab of IrF₃ has states deep in its gap, as a face that isn't fully reconstructed does. Its bare levels, the dipole and the work may therefore be far from a real surface's, and so may the line-up where the crystals hardly bond.", "The joined cell has rearranged, moving an atom of F in IrF₃ by 2.2 Å, and another search could end elsewhere.", "Alone, the slab of IrF₃ has rearranged, moving an atom of F by 2.1 Å, much as in the joined cell. Its bare levels are that slab's, and the work is measured against it."]}, "run_times": ["structure search with the learned potential PET-MAD and D3 (212 atoms): 816 s on 16 vCPUs (Intel Xeon).", "r²SCAN+rVV10 potentials and edges of a bulk crystal in our DFT code, 2 runs (8 atoms): 5 to 7 s each on 16 vCPUs (AMD EPYC, Intel Xeon).", "HSE06 band edges of a bulk crystal in our DFT code, 2 runs (8 atoms): 7 to 9 s each on 16 vCPUs (AMD EPYC).", "r²SCAN+rVV10 relaxation of a slab in our DFT code, 5 runs (84 to 212 atoms): 85 to 1,238 s each on 16 vCPUs (AMD EPYC, Intel Xeon).", "r²SCAN+rVV10 single point of a slab in our DFT code, 2 runs (212 atoms): 285 to 541 s each on 60 vCPUs (AMD EPYC, Intel Xeon).", "r²SCAN+rVV10 single point of a slab in our DFT code, 3 runs (84 to 128 atoms): 256 to 325 s each on 16 vCPUs (Intel Xeon)."]}